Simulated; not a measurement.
{"material": "F-43m ThNiSn(100) on I-4 BPO₄(100)", "family": "junctions of semiconductors and insulators", "design": {"substrate": "BPO4", "film": "ThNiSn", "fit": 1}, "method": "One abrupt interface between two stoichiometric slabs in vacuum, at 0 K, with the film strained to the substrate. Indices are on the axes of each space group's standard setting. Each crystal was relaxed beforehand in r²SCAN+rVV10 in VASP. The learned potential PET-MAD ranked its faces and endings, and with D3 chose the arrangement, and but for magnetic metals and some other magnets set the film's thinning and inner displacements and each slab's far face, which DFT holds as they are. r²SCAN+rVV10 in our DFT code (PAW, 480 eV, dipole correction) relaxed up to 6 Å on each side of the interface, and the same atoms of each slab alone, for up to three pairs of endings. The values are those of the pair with the highest work of separation less the cost of its two cuts, which is the potential's less what the bare slabs gain in DFT. Band edges are those of the unstrained bulk crystals in HSE06, plus any spin–orbit shift from r²SCAN in VASP, lined up by the atoms' potentials in each slab's middle, and followed to the interface along any field there.", "check_against_measurements": {"summary": "The valence offsets were compared with published measurements on 103 pairs, whatever face was measured, and the conduction offsets on 40, many of them derived from measured gaps. They were 0.91 and 0.93 eV off (root mean square). Half of the valence offsets were within 0.38 eV, but 19 missed by over 1 eV, and the worst by 3.9 eV. Sorted afterwards, those with a face that is said to be made neutral by a partly filled plane, or with a warning of a field, did no better than predicting no change, and those with a gap of over 6 eV were about 1.2 eV off. The work and the dipole are unchecked. About a fifth of the library was added after this comparison: most of its magnets, ordered alloys and semimetals, every crystal of over 24 atoms, and those with Pr, Nd or a noble gas.", "properties": {"valence offset": {"bar": "missed, with a mean error in a change of 0.92 eV, against a bar of 0.35 and 1.76 for predicting no change", "least_change_taken_as_resolved": "0.95 eV"}, "conduction offset": {"bar": "missed, with a mean error in a change of 0.70 eV, against a bar of 0.35 and 1.42 for predicting no change", "least_change_taken_as_resolved": "0.95 eV"}}}, "known_limit": "Our DFT code often warns that a k-mesh, which is shifted off Γ, lacks the crystal's symmetry. For 107 bulk crystals with that warning, the HSE06 gaps were within 0.1 eV of VASP's. Its effect on the slabs is untested.", "warnings": ["Nothing tests how far the two crystals would react in time, or whether this interface could be grown. Other faces, endings or oxygen contents can give very different values."], "caution": "Some of these results are doubtful; see the notes after them.", "substrate": {"formula": "BPO4", "space_group": "I-4", "lattice_lengths_A": [4.308, 4.308, 6.648], "face": "(100)", "cells_in_the_ending": 1, "outer_planes_before_relaxing": "O, O at 0.5 Å, BP at 1.1 Å, O at 1.7 Å (the cut goes through a plane of O₂, and leaves it partly filled, with O)", "on_the_relaxed_bare_face": "each element's outermost atom lies at a depth of 0.0 Å for O, 1.0 Å for P and 1.5 Å for B", "hse06_gap_eV": 9.64, "r2scan_rvv10_gap_without_spin_orbit_coupling_eV": 8.28, "spin_orbit_coupling_included": false, "bare_ionisation_energy_eV": 11.68, "bare_electron_affinity_eV": 2.04}, "film": {"formula": "ThNiSn", "space_group": "F-43m", "lattice_lengths_A": [6.542, 6.542, 6.542], "face": "(100)", "cells_in_the_ending": 2, "outer_planes_before_relaxing": "Ni, Th₂Sn₂ at 1.6 Å", "on_the_relaxed_bare_face": "each element's outermost atom lies at a depth of 0.0 Å for Ni, 0.9 Å for Sn and 1.0 Å for Th", "note": "The lattice lengths are the unstrained crystal's, and the bare levels the strained film's.", "hse06_gap_eV": 0.23, "r2scan_rvv10_gap_without_spin_orbit_coupling_eV": 0.43, "spin_orbit_coupling_included": true, "bare_ionisation_energy_eV": 3.99, "bare_electron_affinity_eV": 3.76}, "fit": "4 cells of ThNiSn(100) on 3 of BPO₄(100), with [010] along [001], in 85.9 Å² and 246 atoms; the film is strained by +1.6% and −1.2% in the plane and +0.1% along its normal", "values": {"valence_offset_eV": 6.58, "conduction_offset_eV": -2.83, "work_of_separation_J_per_m2": 0.77, "shortest_distance_across_A": 2.09, "interface_dipole_eV": -1.11, "alignment": "straddling (type I), with the lower conduction edge in ThNiSn and the higher valence edge in ThNiSn"}, "standard_errors": {}, "definitions": {"valence_offset_eV": "The film's valence edge less the substrate's.", "conduction_offset_eV": "The film's conduction edge less the substrate's.", "work_of_separation_J_per_m2": "The energy to part the interface into two relaxed slabs, with the film still strained.", "shortest_distance_across_A": "The shortest distance between an atom of the substrate and one of the film.", "interface_dipole_eV": "How far joining raises the film's levels against the substrate's, from where a common vacuum level puts them."}, "search": ["the learned potential PET-MAD, with D3's dispersion, relaxed 32 placings, and has a work of separation of 0.97 J/m² for this one", "BPO₄ ends, before relaxing and in one cell of its face, in O, O at 0.5 Å, BP at 1.1 Å, O at 1.7 Å (the cut goes through a plane of O₂, and leaves it partly filled, with O)", "ThNiSn(100) is made neutral by a partly filled outer plane, and ends, before relaxing and in 2 cells of its face, in Ni, Th₂Sn₂ at 1.6 Å"], "other_endings": [], "bonding": "shortest distance across 2.09 Å (Ni–B, the film's atom first); contacts within 1.17 times their covalent radii and 0.7 Å of both atoms' shortest: Ni–B 1.2 per nm² at 2.09 Å, Th–O 4.7 per nm² at 2.41–2.65 Å", "structure": {"cell_A": [[0.0, 6.648, 0.0], [-12.925, 0.0, 0.0], [0.0, 0.0, 56.0]], "symbols": "O O B P O O O O B P O O O O B P O O O O B P O O O O B P O O O O B P O O O O B P O O O O B P O O O O B P O O O O B P O O O O B P O O O O B P O O O O B P O O O O B P O O O O B P O O O O B P O O O O B P O O O O B P O O O O B P O O O O B P O O O O B P O O O O B P O O O O B P O O O O B P O O O O B P O O O O B P O O O O B P O O Ni Th Sn Th Sn Ni Ni Th Sn Th Sn Ni Ni Th Sn Th Sn Ni Ni Th Sn Th Sn Ni Ni Th Sn Th Sn Ni Ni Th Sn Th Sn Ni Ni Th Sn Th Sn Ni Ni Th Sn Th Sn Ni Ni Th Sn Th Sn Ni Ni Th Sn Th Sn Ni Ni Th Sn Th Sn Ni Ni Th Sn Th Sn Ni Ni Th Sn Th Sn Ni Ni Th Sn Th Sn Ni", "substrate_atoms": 162, "positions_from_the_learned_potential_A": [[-5.85, 2.58, 6.71], [-7.69, 0.88, 7.32], [-8.53, 0.28, 8.2], [-6.46, 1.77, 7.75], [-5.5, 0.65, 8.41], [-8.03, 5.86, 8.93], [-7.06, 2.47, 9.01], [-5.43, 4.14, 9.42], [-6.47, 3.3, 10.02], [-8.64, 4.97, 10.06], [-7.5, 4.14, 10.65], [-5.84, 2.51, 11.09], [-4.93, 5.83, 11.18], [-7.58, 0.82, 11.59], [-8.62, 0.0, 12.22], [-6.46, 1.67, 12.21], [-5.35, 0.82, 12.84], [-8.0, 5.83, 13.26], [-7.08, 2.51, 13.33], [-5.42, 4.14, 13.75], [-6.46, 3.32, 14.37], [-8.62, 4.99, 14.37], [-7.5, 4.14, 14.99], [-5.84, 2.51, 15.41], [-4.93, 5.83, 15.48], [-7.58, 0.82, 15.91], [-8.62, 0.0, 16.53], [-6.46, 1.66, 16.53], [-5.35, 0.82, 17.14], [-8.0, 5.83, 17.57], [-7.08, 2.51, 17.64], [-5.42, 4.14, 18.06], [-6.46, 3.32, 18.68], [-8.62, 4.99, 18.68], [-7.5, 4.14, 19.3], [-5.84, 2.51, 19.72], [-4.93, 5.83, 19.79], [-7.58, 0.82, 20.21], [-8.62, 6.64, 20.83], [-6.47, 1.66, 20.82], [-5.35, 0.82, 21.46], [-8.0, 5.87, 21.95], [-7.13, 2.5, 21.94], [-5.45, 4.12, 22.23], [-6.48, 3.32, 22.92], [-8.56, 5.07, 23.12], [-7.43, 4.16, 23.64], [-5.78, 2.51, 23.92], [-5.01, 5.78, 23.98], [-7.6, 1.09, 24.87], [-8.49, 0.05, 25.47], [-6.33, 1.86, 25.2], [-5.18, 0.84, 25.56], [-6.41, 2.84, 26.34], [-1.54, 2.58, 6.71], [-3.38, 0.88, 7.32], [-4.22, 0.28, 8.2], [-2.15, 1.77, 7.75], [-1.19, 0.65, 8.41], [-3.72, 5.86, 8.93], [-2.75, 2.47, 9.01], [-1.12, 4.14, 9.42], [-2.16, 3.3, 10.02], [-4.33, 4.97, 10.06], [-3.19, 4.14, 10.65], [-1.53, 2.51, 11.09], [-0.62, 5.83, 11.18], [-3.27, 0.82, 11.59], [-4.31, 0.0, 12.22], [-2.15, 1.67, 12.21], [-1.04, 0.82, 12.84], [-3.69, 5.83, 13.26], [-2.77, 2.51, 13.33], [-1.11, 4.14, 13.75], [-2.15, 3.32, 14.37], [-4.31, 4.99, 14.37], [-3.2, 4.14, 14.99], [-1.53, 2.51, 15.41], [-0.62, 5.83, 15.48], [-3.27, 0.82, 15.91], [-4.31, 0.0, 16.53], [-2.15, 1.66, 16.53], [-1.04, 0.82, 17.14], [-3.69, 5.83, 17.57], [-2.77, 2.51, 17.64], [-1.11, 4.14, 18.06], [-2.15, 3.32, 18.68], [-4.31, 4.99, 18.68], [-3.2, 4.14, 19.3], [-1.53, 2.51, 19.72], [-0.62, 5.83, 19.79], [-3.27, 0.82, 20.21], [-4.32, 0.02, 20.79], [-2.14, 1.65, 20.82], [-1.03, 0.8, 21.47], [-3.67, 5.83, 21.83], [-2.78, 2.44, 21.99], [-1.12, 4.05, 22.39], [-2.21, 3.29, 23.0], [-4.33, 4.93, 22.84], [-3.25, 4.14, 23.57], [-1.69, 2.54, 24.17], [-0.59, 5.78, 24.05], [-3.14, 0.51, 24.37], [-4.45, 0.17, 24.63], [-2.23, 1.53, 25.17], [-0.94, 0.76, 25.62], [-2.9, 1.92, 26.43], [-10.15, 2.58, 6.71], [-12.0, 0.88, 7.32], [-12.84, 0.28, 8.2], [-10.76, 1.77, 7.75], [-9.81, 0.65, 8.41], [-12.34, 5.86, 8.93], [-11.37, 2.47, 9.01], [-9.74, 4.14, 9.42], [-10.78, 3.3, 10.02], [-0.02, 4.97, 10.06], [-11.81, 4.14, 10.65], [-10.15, 2.51, 11.09], [-9.24, 5.83, 11.18], [-11.89, 0.82, 11.59], [-0.0, 0.0, 12.22], [-10.77, 1.67, 12.21], [-9.66, 0.82, 12.84], [-12.31, 5.83, 13.26], [-11.39, 2.51, 13.33], [-9.73, 4.14, 13.75], [-10.77, 3.32, 14.37], [-12.93, 4.99, 14.37], [-11.81, 4.14, 14.99], [-10.15, 2.51, 15.41], [-9.24, 5.83, 15.48], [-11.88, 0.82, 15.91], [0.0, 0.0, 16.53], [-10.77, 1.66, 16.53], [-9.66, 0.82, 17.14], [-12.31, 5.83, 17.57], [-11.39, 2.51, 17.64], [-9.73, 4.14, 18.06], [-10.77, 3.32, 18.68], [0.0, 4.99, 18.68], [-11.81, 4.14, 19.3], [-10.15, 2.51, 19.72], [-9.24, 5.83, 19.79], [-11.88, 0.82, 20.21], [-12.92, 6.64, 20.8], [-10.75, 1.66, 20.83], [-9.66, 0.8, 21.47], [-12.29, 5.77, 21.84], [-11.32, 2.52, 21.98], [-9.71, 4.23, 22.56], [-10.72, 3.32, 23.05], [-12.89, 4.89, 22.92], [-11.83, 4.09, 23.64], [-10.16, 2.47, 24.11], [-9.04, 5.91, 24.32], [-11.73, 0.61, 24.58], [-0.06, 0.16, 24.75], [-10.83, 1.75, 25.27], [-9.73, 0.93, 26.0], [-11.63, 2.6, 26.2], [-10.77, 5.42, 49.29], [-12.41, 3.74, 48.16], [-9.14, 3.76, 48.23], [-9.13, 0.47, 48.16], [-5.93, 0.45, 48.24], [-10.77, 2.11, 46.56], [-7.54, 5.43, 46.56], [-5.92, 0.44, 44.94], [-9.15, 0.44, 44.92], [-9.15, 3.76, 44.94], [-12.38, 3.76, 44.92], [-10.76, 5.43, 43.31], [-7.53, 2.1, 43.31], [-12.38, 3.76, 41.68], [-9.15, 3.76, 41.68], [-9.15, 0.44, 41.68], [-5.92, 0.44, 41.68], [-10.76, 2.1, 40.04], [-7.53, 5.43, 40.04], [-12.38, 0.44, 38.4], [-9.15, 0.44, 38.4], [-9.15, 3.76, 38.4], [-5.92, 3.76, 38.4], [-10.76, 5.43, 36.76], [-7.53, 2.1, 36.76], [-12.38, 3.76, 35.13], [-9.15, 3.76, 35.13], [-9.15, 0.44, 35.13], [-5.92, 0.44, 35.13], [-10.76, 2.1, 33.49], [-7.53, 5.43, 33.49], [-12.38, 0.44, 31.91], [-9.16, 0.44, 31.82], [-9.14, 3.76, 31.88], [-5.9, 3.77, 31.83], [-10.76, 5.4, 30.24], [-7.5, 2.13, 30.19], [-5.91, 3.65, 28.46], [-9.1, 3.86, 28.65], [-9.23, 0.52, 28.43], [-5.97, 0.3, 28.69], [-7.78, 5.68, 27.21], [-4.31, 5.42, 49.29], [-5.94, 3.74, 48.16], [-2.68, 3.76, 48.23], [-2.66, 0.47, 48.16], [-12.39, 0.45, 48.24], [-4.3, 2.11, 46.56], [-1.07, 5.43, 46.56], [-12.38, 0.44, 44.94], [-2.68, 0.44, 44.92], [-2.69, 3.76, 44.94], [-5.92, 3.76, 44.92], [-4.3, 5.43, 43.31], [-1.07, 2.1, 43.31], [-5.92, 3.76, 41.68], [-2.69, 3.76, 41.68], [-2.69, 0.44, 41.68], [-12.38, 0.44, 41.68], [-4.3, 2.1, 40.04], [-1.07, 5.43, 40.04], [-5.92, 0.44, 38.4], [-2.69, 0.44, 38.4], [-2.69, 3.76, 38.4], [-12.38, 3.76, 38.4], [-4.3, 5.43, 36.76], [-1.07, 2.1, 36.76], [-5.92, 3.76, 35.13], [-2.69, 3.76, 35.13], [-2.69, 0.44, 35.13], [-12.38, 0.44, 35.13], [-4.3, 2.1, 33.49], [-1.07, 5.43, 33.49], [-5.93, 0.45, 31.89], [-2.7, 0.45, 31.85], [-2.67, 3.76, 31.9], [-12.36, 3.75, 31.8], [-4.31, 5.45, 30.27], [-1.07, 2.1, 30.19], [-12.28, 3.63, 28.36], [-2.68, 3.91, 28.71], [-2.75, 0.58, 28.55], [-12.41, 0.33, 28.73], [-1.06, 5.41, 27.51]], "relaxed_positions_A": [[-5.85, 2.58, 6.71], [-7.69, 0.88, 7.32], [-8.53, 0.28, 8.2], [-6.46, 1.77, 7.75], [-5.5, 0.65, 8.41], [-8.03, 5.86, 8.93], [-7.06, 2.47, 9.01], [-5.43, 4.14, 9.42], [-6.47, 3.3, 10.02], [-8.64, 4.97, 10.06], [-7.5, 4.14, 10.65], [-5.84, 2.51, 11.09], [-4.93, 5.83, 11.18], [-7.58, 0.82, 11.59], [-8.62, 0.0, 12.22], [-6.46, 1.67, 12.21], [-5.35, 0.82, 12.84], [-8.0, 5.83, 13.26], [-7.08, 2.51, 13.33], [-5.42, 4.14, 13.75], [-6.46, 3.32, 14.37], [-8.62, 4.99, 14.37], [-7.5, 4.14, 14.99], [-5.84, 2.51, 15.41], [-4.93, 5.83, 15.48], [-7.58, 0.82, 15.91], [-8.62, 0.0, 16.53], [-6.46, 1.66, 16.53], [-5.35, 0.82, 17.14], [-8.0, 5.83, 17.57], [-7.08, 2.51, 17.64], [-5.42, 4.14, 18.06], [-6.46, 3.32, 18.68], [-8.62, 4.99, 18.68], [-7.5, 4.14, 19.3], [-5.84, 2.51, 19.72], [-4.93, 5.83, 19.79], [-7.58, 0.82, 20.21], [-8.61, 6.64, 20.86], [-6.48, 1.67, 20.84], [-5.34, 0.83, 21.46], [-8.0, 5.87, 21.94], [-7.13, 2.51, 21.94], [-5.44, 4.12, 22.25], [-6.48, 3.32, 22.96], [-8.58, 5.08, 23.14], [-7.44, 4.17, 23.63], [-5.8, 2.51, 23.93], [-4.99, 5.8, 23.99], [-7.58, 1.04, 24.8], [-8.46, 0.04, 25.52], [-6.36, 1.85, 25.23], [-5.17, 0.86, 25.56], [-6.5, 2.82, 26.34], [-1.54, 2.58, 6.71], [-3.38, 0.88, 7.32], [-4.22, 0.28, 8.2], [-2.15, 1.77, 7.75], [-1.19, 0.65, 8.41], [-3.72, 5.86, 8.93], [-2.75, 2.47, 9.01], [-1.12, 4.14, 9.42], [-2.16, 3.3, 10.02], [-4.33, 4.97, 10.06], [-3.19, 4.14, 10.65], [-1.53, 2.51, 11.09], [-0.62, 5.83, 11.18], [-3.27, 0.82, 11.59], [-4.31, 0.0, 12.22], [-2.15, 1.67, 12.21], [-1.04, 0.82, 12.84], [-3.69, 5.83, 13.26], [-2.77, 2.51, 13.33], [-1.11, 4.14, 13.75], [-2.15, 3.32, 14.37], [-4.31, 4.99, 14.37], [-3.2, 4.14, 14.99], [-1.53, 2.51, 15.41], [-0.62, 5.83, 15.48], [-3.27, 0.82, 15.91], [-4.31, 0.0, 16.53], [-2.15, 1.66, 16.53], [-1.04, 0.82, 17.14], [-3.69, 5.83, 17.57], [-2.77, 2.51, 17.64], [-1.11, 4.14, 18.06], [-2.15, 3.32, 18.68], [-4.31, 4.99, 18.68], [-3.2, 4.14, 19.3], [-1.53, 2.51, 19.72], [-0.62, 5.83, 19.79], [-3.27, 0.82, 20.21], [-4.32, 0.01, 20.81], [-2.15, 1.66, 20.84], [-1.03, 0.81, 21.46], [-3.67, 5.83, 21.83], [-2.79, 2.48, 21.96], [-1.13, 4.1, 22.38], [-2.19, 3.31, 23.01], [-4.33, 4.94, 22.88], [-3.24, 4.14, 23.58], [-1.64, 2.54, 24.1], [-0.59, 5.8, 24.08], [-3.11, 0.54, 24.37], [-4.42, 0.21, 24.66], [-2.21, 1.59, 25.17], [-0.93, 0.83, 25.62], [-2.9, 2.06, 26.37], [-10.15, 2.58, 6.71], [-12.0, 0.88, 7.32], [-12.84, 0.28, 8.2], [-10.76, 1.77, 7.75], [-9.81, 0.65, 8.41], [-12.34, 5.86, 8.93], [-11.37, 2.47, 9.01], [-9.74, 4.14, 9.42], [-10.78, 3.3, 10.02], [-0.02, 4.97, 10.06], [-11.81, 4.14, 10.65], [-10.15, 2.51, 11.09], [-9.24, 5.83, 11.18], [-11.89, 0.82, 11.59], [-0.0, 0.0, 12.22], [-10.77, 1.67, 12.21], [-9.66, 0.82, 12.84], [-12.31, 5.83, 13.26], [-11.39, 2.51, 13.33], [-9.73, 4.14, 13.75], [-10.77, 3.32, 14.37], [-12.93, 4.99, 14.37], [-11.81, 4.14, 14.99], [-10.15, 2.51, 15.41], [-9.24, 5.83, 15.48], [-11.88, 0.82, 15.91], [0.0, 0.0, 16.53], [-10.77, 1.66, 16.53], [-9.66, 0.82, 17.14], [-12.31, 5.83, 17.57], [-11.39, 2.51, 17.64], [-9.73, 4.14, 18.06], [-10.77, 3.32, 18.68], [0.0, 4.99, 18.68], [-11.81, 4.14, 19.3], [-10.15, 2.51, 19.72], [-9.24, 5.83, 19.79], [-11.88, 0.82, 20.21], [-12.92, 6.64, 20.82], [-10.76, 1.67, 20.85], [-9.66, 0.81, 21.46], [-12.3, 5.79, 21.85], [-11.34, 2.54, 21.96], [-9.72, 4.23, 22.53], [-10.72, 3.33, 23.06], [-12.9, 4.92, 22.96], [-11.82, 4.11, 23.64], [-10.16, 2.47, 24.07], [-9.06, 5.91, 24.31], [-11.7, 0.61, 24.6], [-0.04, 0.18, 24.82], [-10.81, 1.76, 25.28], [-9.69, 0.98, 25.99], [-11.63, 2.64, 26.15], [-10.77, 5.45, 49.31], [-12.41, 3.76, 48.18], [-9.15, 3.79, 48.26], [-9.13, 0.5, 48.18], [-5.93, 0.47, 48.27], [-10.77, 2.13, 46.59], [-7.54, 5.46, 46.59], [-5.92, 0.46, 44.97], [-9.15, 0.47, 44.95], [-9.15, 3.79, 44.97], [-12.39, 3.78, 44.95], [-10.77, 5.45, 43.34], [-7.54, 2.13, 43.34], [-12.38, 3.79, 41.7], [-9.15, 3.79, 41.7], [-9.15, 0.46, 41.7], [-5.92, 0.46, 41.7], [-10.77, 2.13, 40.06], [-7.54, 5.45, 40.06], [-12.38, 0.46, 38.43], [-9.15, 0.46, 38.43], [-9.15, 3.79, 38.43], [-5.92, 3.79, 38.43], [-10.77, 5.45, 36.79], [-7.54, 2.13, 36.79], [-12.38, 3.79, 35.15], [-9.15, 3.79, 35.15], [-9.15, 0.46, 35.15], [-5.92, 0.46, 35.15], [-10.77, 2.13, 33.52], [-7.54, 5.45, 33.52], [-12.39, 0.47, 31.93], [-9.16, 0.46, 31.84], [-9.15, 3.78, 31.9], [-5.91, 3.81, 31.85], [-10.77, 5.42, 30.28], [-7.5, 2.16, 30.25], [-5.92, 3.64, 28.53], [-9.1, 3.91, 28.67], [-9.2, 0.56, 28.49], [-5.98, 0.31, 28.72], [-7.77, 5.7, 27.23], [-4.31, 5.45, 49.31], [-5.95, 3.76, 48.18], [-2.68, 3.79, 48.26], [-2.66, 0.5, 48.18], [-12.39, 0.47, 48.27], [-4.31, 2.13, 46.59], [-1.08, 5.46, 46.59], [-12.38, 0.46, 44.97], [-2.69, 0.47, 44.95], [-2.69, 3.79, 44.97], [-5.92, 3.78, 44.95], [-4.3, 5.45, 43.34], [-1.07, 2.13, 43.34], [-5.92, 3.79, 41.7], [-2.69, 3.79, 41.7], [-2.69, 0.46, 41.7], [-12.38, 0.46, 41.7], [-4.3, 2.13, 40.06], [-1.07, 5.45, 40.06], [-5.92, 0.46, 38.43], [-2.69, 0.46, 38.43], [-2.69, 3.79, 38.43], [-12.38, 3.79, 38.43], [-4.3, 5.45, 36.79], [-1.07, 2.13, 36.79], [-5.92, 3.79, 35.15], [-2.69, 3.79, 35.15], [-2.69, 0.46, 35.15], [-12.38, 0.46, 35.15], [-4.3, 2.13, 33.52], [-1.07, 5.45, 33.52], [-5.94, 0.49, 31.92], [-2.7, 0.46, 31.86], [-2.68, 3.78, 31.93], [-12.37, 3.79, 31.8], [-4.31, 5.48, 30.32], [-1.08, 2.13, 30.23], [-12.28, 3.64, 28.41], [-2.69, 3.96, 28.77], [-2.77, 0.63, 28.6], [-12.4, 0.35, 28.77], [-1.04, 5.43, 27.65]], "largest_force_eV_per_A": 0.068}, "notes_on_the_results": {"warnings": ["BPO₄'s bare levels, and so the dipole, are those of its partly filled plane, and may be far from a real surface's. So may the line-up, where the crystals hardly bond.", "The slab of ThNiSn carries a field, by which its levels are put 0.22 eV higher at the interface than in its middle. The values are less sure for that.", "Alone, the slab of ThNiSn has states deep in its gap, as a face that isn't fully reconstructed does. Its bare levels, the dipole and the work may therefore be far from a real surface's, and so may the line-up where the crystals hardly bond.", "The joined cell has next to no gap in r²SCAN, so the offsets depend on how the states there are filled."]}, "run_times": ["structure search with the learned potential PET-MAD and D3 (246 atoms): 1,445 s on 16 vCPUs (AMD EPYC).", "r²SCAN+rVV10 potentials and edges of a bulk crystal in our DFT code, 2 runs (3 to 6 atoms): 6 to 7 s each on 16 vCPUs (AMD EPYC).", "HSE06 band edges of a bulk crystal in our DFT code, 2 runs (3 to 6 atoms): 7 to 14 s each on 16 vCPUs (AMD EPYC).", "r²SCAN+rVV10 relaxation of a slab in our DFT code, 4 runs (84 to 246 atoms): 182 to 3,950 s each on 16 vCPUs (Intel Xeon).", "r²SCAN+rVV10 single point of a slab in our DFT code, 3 runs (84 to 246 atoms): 56 to 581 s each on 16 vCPUs (AMD EPYC, Intel Xeon)."]}